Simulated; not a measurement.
{"reaction": "Rh(C2H4)2(acac) + PH3 → Rh(C2H4)2(PH2) + Hacac", "what": "Protolysis in the gas: the PH2 of PH3 takes the place of acac on Rh, and that leaves with its H.", "abbreviations": {"Hacac": "acetylacetone (enol), C5H8O2", "acac": "acetylacetonate, C5H7O2"}, "about": "One reaction of two uncharged molecules in the gas. The first is a precursor for atomic layer or chemical vapour deposition, a fragment of one or the product of its earlier exchanges, and the other a co-reactant, etchant, by-product or radical that it may meet. Such reactions run where doses overlap, and are only analogues of those on a surface. The reaction was listed by rule, so the same pair may react faster in another way, and its molecules may never have been made. Each is taken as a monomer, though some, such as BH3 and many of Al's, dimerise. Formulas show which atoms are joined, and no multiple bonds.", "method": {"program": "PySCF 2.15.1, in Gaussian basis sets with density fitting. Elements beyond Kr have scalar-relativistic core potentials, and lighter ones no relativity.", "search": "The learned potential OrbMol-v2 searched each molecule's shapes, conformers and spins. It sought the path from random guesses with the bonds half made, and by drawing the free molecules together, and followed each saddle down on both sides. Isomers of one complex are taken to interconvert freely.", "structures": "The lowest few forms of each molecule and the lowest path's saddles were relaxed in ωB97X-D3(BJ), in def2-TZVP with def2-SVP on C and H. So were that path's intermediates, and the reactants' complex and the deepest one where the potential binds them by over 34 kJ/mol, in one whole spin. That functional also gave the harmonic vibrations (by finite differences), the dipoles, the Mayer bond orders and the Hirshfeld charges, whose free atoms are spherical, spin-restricted Hartree–Fock ones.", "energies": "Single points on those structures in def2-TZVPD, with no counterpoise correction. ωB97M-V is the main method, and each molecule has the spin that is lowest in it. Open shells are unrestricted, and so is a singlet saddle, pair's complex or molecule with a partly filled d shell, where ωB97X-D3(BJ) finds that lower. Those states were tested for stability only in that functional, from which the others start. The d⁰ molecules of Cr, Ru and Os were tested too, unless a doubt says otherwise, but are taken as open shells only where all four functionals prefer that by 8 kJ/mol or more, since exact exchange favours it. Other singlet molecules are restricted and untested. r²SCAN has no exact exchange, and usually puts barriers too low. Spin–orbit coupling is left out, but for the levels of free O, OH and halogen atoms, which are from separate first-order PBE0 runs in our DFT code.", "thermal_terms": "Ideal gases at 1 bar, of rigid rotors with unscaled harmonic vibrations, each in one conformer. The entropy of modes under about 100 cm⁻¹ is damped by Grimme's formula. All the methods share these terms.", "rates": "Transition-state theory from the free reactants over each saddle, with Eckart's tunnelling. That is in series with their meeting, as hard spheres 5 Å across, and with the products' parting, by detailed balance with such a meeting (or for a single product, with its falling apart at kT/h). They're forward rates, in the limit of high pressure, with any complex in a steady state. An error of 10 kJ/mol changes one eightfold at 300 °C. The shared entropies' error can be tenfold too, and isn't in the spread."}, "known_errors": ["Against measurements on small molecules, ωB97M-V missed three of our five marks. Its reaction enthalpies are off by 7 kJ/mol on average (8%) in 27 cases with no transition metal, which passed, and by 20 (24%) in 14 with one, which missed. Its 16 rates of abstraction are off threefold on average, which passed. Its 12 other rates are off twentyfold, and their changes between like cases by 106%, which missed. The worst are its only two of transition metals: Ti(NMe2)4 with NH3 is ten million times too slow, for no known reason, and Fe(CO)4 with H2, which changes spin, 20,000 times too fast. Its 20 activation energies are off by 7 kJ/mol (42%), which missed. In that order CCSD(T), which lacks that Ti case, is off by 6%, 16%, elevenfold, eightfold and 21%. Four more cases have no calculated rate. Nearly all the rates are of silanes and germanes, and none is of Mo, W, Ru, Rh or Ir, nor of an exchange between centres, a silylation, an addition to an oxo or a transfer of O.", "In 47 random cases with a rate, most of them small, a separate search from other random starts gave one over ten times higher in 1 (2%), by 300,000 times, and over ten times lower in 2.", "DFT refines only the potential's lowest saddle for a stage, unless that fails. "], "molecules": {"Rh(C2H4)2(acac)": {"spin": "singlet", "reacting_bonds": ["Rh–O 2.05 Å, order 0.36; summed over that group's 2 donor atoms, 0.72"], "charges_e": ["Rh +0.36"], "dipole_D": 1.29, "symmetry_number": 2}, "PH3": {"spin": "singlet", "reacting_bonds": ["H–P 1.42 Å, order 0.98"], "dipole_D": 0.72, "symmetry_number": 3}, "Rh(C2H4)2(PH2)": {"spin": "singlet", "reacting_bonds": ["Rh–P 2.18 Å, order 1.26"], "charges_e": ["Rh +0.29"], "dipole_D": 2.02, "symmetry_number": 1}, "Hacac": {"spin": "singlet", "reacting_bonds": ["H–O 1.01 Å, order 0.86"], "dipole_D": 3.23, "symmetry_number": 1}}, "reaction_enthalpy_at_298_K_kJ_mol": {"ωB97M-V": 86.4, "PW6B95-D3(BJ)": 74.6, "PBE0-D3(BJ)": 62.3, "r²SCAN-D4": 74.2, "range": "24.1 kJ/mol, 32% of their mean size", "signs": "agree"}, "of_which_zero_point_kJ_mol": 4.9, "reaction_entropy_at_298_K_J_mol_K": 47.4, "ωB97M-V_reaction_free_energy_at_1_bar_kJ_mol": {"100 °C": 68.2, "200 °C": 62.6, "300 °C": 56.9, "400 °C": 51.2}, "paths": [{"whole_spin": "singlet", "tries": 208, "path": "The lowest found. A lower one may exist.", "stages": [{"saddle_between": "the reactants' complex and the products' complex, by descents on the potential, whose saddle is like this one", "imaginary_mode_cm-1": "1213i", "enthalpy_over_the_free_reactants_at_298_K_kJ_mol": {"ωB97M-V": 85.3, "PW6B95-D3(BJ)": 79.0, "PBE0-D3(BJ)": 58.1, "r²SCAN-D4": 62.1, "range": "27.2 kJ/mol, 38% of their mean size", "signs": "agree"}, "of_which_zero_point_kJ_mol": -4.0, "entropy_at_298_K_J_mol_K": -132.3, "parting": ["Rh–O 2.09 Å, order 0.21; summed over that group's 2 donor atoms, 0.23", "H–P 1.65 Å, order 0.58"], "forming": ["Rh–P 2.29 Å, order 0.79", "H–O 1.26 Å, order 0.38"], "charge_on_the_first_reactants_atoms_e": -0.04, "structure_Å": "Rh 0.00 0.00 0.00; C -0.32 -0.99 -1.82; H 0.36 -0.61 -2.58; H -1.38 -0.97 -2.11; C 0.13 -1.91 -0.85; H -0.58 -2.60 -0.39; H 1.16 -2.26 -0.86; C -2.17 0.02 0.35; H -2.70 -0.48 -0.46; H -2.38 1.09 0.48; C -1.56 -0.71 1.35; H -1.60 -1.80 1.36; H -1.29 -0.24 2.31; C -0.30 3.37 2.76; H -0.04 3.77 3.75; H -0.06 4.12 1.99; H -1.39 3.19 2.72; C 0.43 2.08 2.42; O 0.20 1.65 1.26; C 1.22 1.50 3.44; H 1.13 1.97 4.41; C 2.12 0.41 3.40; C 2.67 -0.08 4.72; H 3.77 0.02 4.72; H 2.45 -1.16 4.81; H 2.25 0.45 5.59; O 2.57 -0.22 2.39; P 2.21 0.43 -0.39; H 2.55 0.18 1.20; H 2.49 1.74 -0.84; H 2.94 -0.32 -1.34"}], "lowest_complexes_found": [{"what": "the reactants' complex", "enthalpy_over_the_free_reactants_at_298_K_kJ_mol": {"ωB97M-V": -38.6, "PW6B95-D3(BJ)": -33.0, "PBE0-D3(BJ)": -49.9, "r²SCAN-D4": -59.5, "range": "26.5 kJ/mol, 59% of their mean size", "signs": "agree"}, "entropy_at_298_K_J_mol_K": -149.4, "parting": ["Rh–O 2.06 Å, order 0.43; summed over that group's 2 donor atoms, 0.76", "H–P 1.41 Å, order 0.94"], "forming": ["Rh–P 2.18 Å, order 0.95", "H–O 2.93 Å, order 0.00"], "charge_on_the_first_reactants_atoms_e": -0.21}]}], "rates": {"°C": [100, 200, 300, 400], "log10_rate_constant_cm3_per_molecule_and_s": {"ωB97M-V": [-25.4, -22.7, -21.0, -19.7], "PW6B95-D3(BJ)": [-24.3, -21.9, -20.3, -19.2], "PBE0-D3(BJ)": [-21.5, -19.7, -18.5, -17.6], "r²SCAN-D4": [-22.1, -20.2, -18.8, -17.9], "range": [3.9, 3.0, 2.5, 2.1]}, "ωB97M-V_log10_chance_per_collision": [-16.0, -13.4, -11.7, -10.4], "ωB97M-V_limited_at_300_°C_by": "a saddle", "ωB97M-V_tunnelling_factor_at_the_highest_saddle": [1.0, 1.0, 1.0, 1.0]}, "run_times": ["search over shapes, conformers and spins, with the learned potential OrbMol-v2 (27 atoms): 146 s on 16 vCPUs (AMD EPYC).", "ωB97X-D3(BJ) relaxations and vibrations, and single points in four functionals, in PySCF, 2 runs (16 to 27 atoms): 2,472 to 2,553 s each on 16 vCPUs (Intel Xeon).", "search over shapes, conformers and spins, with the learned potential OrbMol-v2, 3 runs (4 to 16 atoms): 14 to 100 s each on 4 vCPUs (AMD EPYC, Intel Xeon).", "ωB97X-D3(BJ) relaxations and vibrations, and single points in four functionals, in PySCF (4 atoms): 21 s on 4 vCPUs (AMD EPYC).", "ωB97X-D3(BJ) relaxations and vibrations, and single points in four functionals, in PySCF (15 atoms): 399 s on 8 vCPUs (AMD EPYC).", "search for a reaction's path, with the learned potential OrbMol-v2, 2 runs (31 atoms): 1,719 to 2,596 s each on 16 vCPUs (AMD EPYC).", "ωB97X-D3(BJ) saddle search and vibrations, and single points in four functionals, in PySCF (31 atoms): 5,750 s on 16 vCPUs (AMD EPYC).", "ωB97X-D3(BJ) relaxation of a complex, its vibrations, and single points in four functionals, in PySCF (31 atoms): 6,853 s on 16 vCPUs (AMD EPYC)."]}